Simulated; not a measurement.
{"reaction": "Pt(acac)2 + CH3CH(CH3)OH → Pt(CH3CH(CH3)O)(acac) + Hacac", "what": "Protolysis in the gas: the CH3CH(CH3)O of CH3CH(CH3)OH takes the place of acac on Pt, and that leaves with its H.", "abbreviations": {"Hacac": "acetylacetone (enol), C5H8O2", "acac": "acetylacetonate, C5H7O2", "CH3CH(CH3)O": "isopropoxide"}, "about": "One reaction of two uncharged molecules in the gas. The first is a precursor for atomic layer or chemical vapour deposition, a fragment of one or the product of its earlier exchanges, and the other a co-reactant, etchant, by-product or radical that it may meet. Such reactions run where doses overlap, and are only analogues of those on a surface. The reaction was listed by rule, so the same pair may react faster in another way, and its molecules may never have been made. Each is taken as a monomer, though some, such as BH3 and many of Al's, dimerise. Formulas show which atoms are joined, and no multiple bonds.", "method": {"program": "PySCF 2.15.1, in Gaussian basis sets with density fitting. Elements beyond Kr have scalar-relativistic core potentials, and lighter ones no relativity.", "search": "The learned potential OrbMol-v2 searched each molecule's shapes, conformers and spins. It sought the path from random guesses with the bonds half made, and by drawing the free molecules together, and followed each saddle down on both sides. Isomers of one complex are taken to interconvert freely.", "structures": "The lowest few forms of each molecule and the lowest path's saddles were relaxed in ωB97X-D3(BJ), in def2-TZVP with def2-SVP on C and H. So were that path's intermediates, and the reactants' complex and the deepest one where the potential binds them by over 34 kJ/mol, in one whole spin. That functional also gave the harmonic vibrations (by finite differences), the dipoles, the Mayer bond orders and the Hirshfeld charges, whose free atoms are spherical, spin-restricted Hartree–Fock ones.", "energies": "Single points on those structures in def2-TZVPD, with no counterpoise correction. ωB97M-V is the main method, and each molecule has the spin that is lowest in it. Open shells are unrestricted, and so is a singlet saddle, pair's complex or molecule with a partly filled d shell, where ωB97X-D3(BJ) finds that lower. Those states were tested for stability only in that functional, from which the others start. The d⁰ molecules of Cr, Ru and Os were tested too, unless a doubt says otherwise, but are taken as open shells only where all four functionals prefer that by 8 kJ/mol or more, since exact exchange favours it. Other singlet molecules are restricted and untested. r²SCAN has no exact exchange, and usually puts barriers too low. Spin–orbit coupling is left out, but for the levels of free O, OH and halogen atoms, which are from separate first-order PBE0 runs in our DFT code.", "thermal_terms": "Ideal gases at 1 bar, of rigid rotors with unscaled harmonic vibrations, each in one conformer. The entropy of modes under about 100 cm⁻¹ is damped by Grimme's formula. All the methods share these terms.", "rates": "Transition-state theory from the free reactants over each saddle, with Eckart's tunnelling. That is in series with their meeting, as hard spheres 5 Å across, and with the products' parting, by detailed balance with such a meeting (or for a single product, with its falling apart at kT/h). They're forward rates, in the limit of high pressure, with any complex in a steady state. An error of 10 kJ/mol changes one eightfold at 300 °C. The shared entropies' error can be tenfold too, and isn't in the spread."}, "known_errors": ["Against measurements on small molecules, ωB97M-V missed three of our five marks. Its reaction enthalpies are off by 7 kJ/mol on average (8%) in 27 cases with no transition metal, which passed, and by 20 (24%) in 14 with one, which missed. Its 16 rates of abstraction are off threefold on average, which passed. Its 12 other rates are off twentyfold, and their changes between like cases by 106%, which missed. The worst are its only two of transition metals: Ti(NMe2)4 with NH3 is ten million times too slow, for no known reason, and Fe(CO)4 with H2, which changes spin, 20,000 times too fast. Its 20 activation energies are off by 7 kJ/mol (42%), which missed. In that order CCSD(T), which lacks that Ti case, is off by 6%, 16%, elevenfold, eightfold and 21%. Four more cases have no calculated rate. Nearly all the rates are of silanes and germanes, and none is of Mo, W, Ru, Rh or Ir, nor of an exchange between centres, a silylation, an addition to an oxo or a transfer of O.", "In 47 random cases with a rate, most of them small, a separate search from other random starts gave one over ten times higher in 1 (2%), by 300,000 times, and over ten times lower in 2.", "DFT refines only the potential's lowest saddle for a stage, unless that fails. "], "molecules": {"Pt(acac)2": {"spin": "singlet", "reacting_bonds": ["Pt–O 1.99 Å, order 0.60; summed over that group's 2 donor atoms, 1.21"], "charges_e": ["Pt +0.34"], "dipole_D": 0.0, "symmetry_number": 4}, "CH3CH(CH3)OH": {"spin": "singlet", "reacting_bonds": ["H–O 0.96 Å, order 0.98"], "dipole_D": 1.7, "symmetry_number": 1}, "Pt(CH3CH(CH3)O)(acac)": {"spin": "singlet", "reacting_bonds": ["Pt–O 1.96 Å, order 0.81"], "charges_e": ["Pt +0.35"], "dipole_D": 3.48, "symmetry_number": 1}, "Hacac": {"spin": "singlet", "reacting_bonds": ["H–O 1.01 Å, order 0.86"], "dipole_D": 3.23, "symmetry_number": 1}}, "reaction_enthalpy_at_298_K_kJ_mol": {"ωB97M-V": 156.1, "PBE0-D3(BJ)": 150.6, "r²SCAN-D4": 153.5, "range": "5.5 kJ/mol, 4% of their mean size", "signs": "agree"}, "of_which_zero_point_kJ_mol": -4.1, "reaction_entropy_at_298_K_J_mol_K": 19.0, "ωB97M-V_reaction_free_energy_at_1_bar_kJ_mol": {"100 °C": 148.9, "200 °C": 146.9, "300 °C": 145.0, "400 °C": 143.2}, "paths": [{"whole_spin": "singlet", "tries": 184, "path": "The lowest found. A lower one may exist.", "stages": [{"saddle_between": "the reactants' complex and the products' complex, by descents on the potential, whose saddle is like this one", "imaginary_mode_cm-1": "739i", "enthalpy_over_the_free_reactants_at_298_K_kJ_mol": {"ωB97M-V": 94.7, "PW6B95-D3(BJ)": 102.4, "PBE0-D3(BJ)": 100.3, "r²SCAN-D4": 99.4, "range": "7.7 kJ/mol, 8% of their mean size", "signs": "agree"}, "of_which_zero_point_kJ_mol": -7.3, "entropy_at_298_K_J_mol_K": -171.9, "parting": ["Pt–O 2.07 Å, order 0.45", "H–O 1.43 Å, order 0.27"], "forming": ["Pt–O 1.98 Å, order 0.67", "H–O 1.11 Å, order 0.60"], "charge_on_the_first_reactants_atoms_e": 0.08, "structure_Å": "Pt 0.00 0.00 0.00; C 0.66 -4.14 -0.68; H 0.23 -5.06 -0.26; H 1.75 -4.14 -0.51; H 0.50 -4.12 -1.77; C 0.06 -2.89 -0.08; O 0.55 -1.81 -0.55; C -0.94 -3.00 0.90; H -1.25 -4.00 1.19; C -1.57 -1.92 1.54; C -2.64 -2.19 2.58; H -2.35 -1.72 3.53; H -3.58 -1.73 2.25; H -2.80 -3.27 2.74; O -1.34 -0.69 1.34; C -0.93 2.24 2.46; H -1.95 2.00 2.14; H -0.95 2.94 3.30; H -0.47 1.29 2.79; C -0.15 2.79 1.31; O -0.24 2.04 0.19; C 0.53 3.96 1.36; H 0.49 4.52 2.31; C 1.28 4.56 0.25; C 1.89 5.92 0.51; H 2.43 6.27 -0.39; H 1.10 6.64 0.77; H 2.59 5.87 1.36; O 1.43 4.00 -0.83; C 3.20 1.06 0.04; H 4.29 0.85 0.02; H 3.06 2.13 0.28; H 2.75 0.46 0.85; C 2.56 0.72 -1.30; H 2.70 -0.36 -1.50; C 3.16 1.52 -2.45; H 2.67 1.25 -3.40; H 4.24 1.33 -2.54; H 3.00 2.60 -2.28; O 1.15 0.97 -1.29; H 0.57 2.06 -0.57"}], "lowest_complexes_found": [{"what": "the reactants' complex", "enthalpy_over_the_free_reactants_at_298_K_kJ_mol": {"ωB97M-V": -34.2, "PBE0-D3(BJ)": -32.3, "r²SCAN-D4": -32.8, "range": "1.9 kJ/mol, 6% of their mean size", "signs": "agree"}, "entropy_at_298_K_J_mol_K": -158.5, "parting": ["Pt–O 1.99 Å, order 0.59; summed over that group's 2 donor atoms, 1.19", "H–O 0.97 Å, order 0.95"], "forming": ["Pt–O 3.92 Å, order 0.00", "H–O 2.19 Å, order 0.00"], "charge_on_the_first_reactants_atoms_e": 0.08}]}], "rates": {"°C": [100, 200, 300, 400], "log10_rate_constant_cm3_per_molecule_and_s": {"ωB97M-V": [-30.5, -26.1, -24.0, -22.7], "PBE0-D3(BJ)": [-29.9, -26.5, -24.5, -23.1], "r²SCAN-D4": [-30.2, -26.5, -24.4, -23.0], "range": [0.6, 0.4, 0.5, 0.4]}, "ωB97M-V_log10_chance_per_collision": [-20.9, -16.7, -14.6, -13.3], "ωB97M-V_limited_at_300_°C_by": "a saddle", "ωB97M-V_tunnelling_factor_at_the_highest_saddle": [1.0, 1.0, 1.0, 1.0]}, "doubts": ["Some of these results are doubtful; see the notes after them."], "notes_on_the_results": {"doubts": ["Pt(CH3CH(CH3)O)(acac) didn't converge in PW6B95-D3(BJ).", "In ωB97X-D3(BJ) Pt(CH3CH(CH3)O)(acac) has a singlet form at least 45 kJ/mol lower, in which one C–H bond has parted, so it may not last.", "A complex didn't converge in PW6B95-D3(BJ)."]}, "run_times": ["search over shapes, conformers and spins, with the learned potential OrbMol-v2, 2 runs (26 to 29 atoms): 145 to 195 s each on 16 vCPUs (AMD EPYC).", "ωB97X-D3(BJ) relaxations and vibrations, and single points in four functionals, in PySCF, 2 runs (26 to 29 atoms): 3,255 to 6,975 s each on 16 vCPUs (AMD EPYC).", "search over shapes, conformers and spins, with the learned potential OrbMol-v2, 2 runs (12 to 15 atoms): 19 to 67 s each on 4 vCPUs (AMD EPYC).", "ωB97X-D3(BJ) relaxations and vibrations, and single points in four functionals, in PySCF (12 atoms): 201 s on 4 vCPUs (AMD EPYC).", "ωB97X-D3(BJ) relaxations and vibrations, and single points in four functionals, in PySCF (15 atoms): 399 s on 8 vCPUs (AMD EPYC).", "search for a reaction's path, with the learned potential OrbMol-v2, 2 runs (41 atoms): 1,575 to 2,489 s each on 16 vCPUs (AMD EPYC, Intel Xeon).", "ωB97X-D3(BJ) saddle search and vibrations, and single points in four functionals, in PySCF (41 atoms): 9,383 s on 32 vCPUs (Intel Xeon).", "ωB97X-D3(BJ) relaxation of a complex, its vibrations, and single points in four functionals, in PySCF (41 atoms): 25,877 s on 32 vCPUs (AMD EPYC)."]}